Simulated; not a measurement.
{"formula": "Y4Ge3S12", "space_group": "R3c", "property": "elastic stiffness", "method": {"name": "r²SCAN, from the stresses under strains of about 1% with the atoms relaxed, at 0 K", "program": "dft", "known_error": "In our tests of r²SCAN on semiconductors and insulators without moments, the bulk modulus was typically 6% from the measured one (167 crystals), and the shear modulus 4%, mostly too high (57)."}, "notes": ["The constants are the independent ones, in Voigt's notation, with x along a and y in the plane of a and b.", "The first three moduli are a polycrystal's, as Hill's means of Reuss's and Voigt's bounds, and they give the sound speeds and the Debye temperature. The hydrostatic bulk modulus is a single crystal's, in the limit of zero pressure. The minimum conductivity is Cahill's estimate of what vibrations alone would carry in the same solid fully disordered, at high temperature, and isn't the crystal's.", "An elastically stable crystal can still have unstable vibrations.", "The remaining notes are on the crystal's structure and ground state.", "The gap in r²SCAN is typically 20 to 30% too narrow, by our tests."], "caution": "Some of these results are doubtful; see the notes after them.", "structure": {"cell": {"a": 19.19, "c": 7.752}, "sites": [["Y", "6a", 0, 0, 0], ["Y", "18b", 0.0091, 0.2365, 0.2221], ["Ge", "18b", 0.1469, 0.4684, 0.3363], ["S", "18b", 0.0635, 0.3921, 0.5418], ["S", "18b", 0.0901, 0.204, 0.5092], ["S", "18b", 0.1221, 0.0566, 0.2493], ["S", "18b", 0.1494, 0.3791, 0.1628]], "relaxed_in": "r²SCAN", "starting_structure": "a guess, made by putting other elements into another crystal's structure, and relaxing or resizing it with learned potentials"}, "values": {"bulk_modulus_GPa": 56.7, "shear_modulus_GPa": 16.1, "young_modulus_GPa": 44.2, "poisson_ratio": 0.37, "elastically_stable": true, "elastic_constants_GPa": {"C11": 69.4, "C12": 51.5, "C13": 41.2, "C33": 108, "C44": 24.3, "C14": 4.9}, "density_g_per_cm3": 3.86, "hydrostatic_bulk_modulus_GPa": 56.2, "bulk_modulus_bounds_GPa": [56.2, 57.2], "shear_modulus_bounds_GPa": [13.2, 19.1], "universal_anisotropy_index": 2.2, "bulk_over_shear_modulus": 3.52, "young_moduli_along_x_y_z_GPa": [27.0, 27.0, 80.0], "linear_compressibilities_along_x_y_z_per_TPa": [6.92, 6.92, 3.98], "longitudinal_sound_speed_km_per_s": 4.5, "transverse_sound_speed_km_per_s": 2.04, "mean_sound_speed_km_per_s": 2.3, "debye_temperature_K": 246, "minimum_lattice_thermal_conductivity_W_per_m_K": 0.61}, "ground_state": {"method": "r²SCAN", "program": "dft", "energy_above_hull_meV_per_atom": 20, "magnetic_order": "none"}, "notes_on_the_results": {"notes": ["The crystal is so anisotropic that its polycrystal's shear modulus, and what follows from that, is only a rough guide."]}, "run_times": {"this_property": ["r²SCAN relaxation in a fixed cell for the elastic constants, 5 runs (38 atoms, 28 k-points): from 14 s (1 step) to 99 s (6 steps) on 16 vCPUs (Intel Xeon), summing to 6.1 min."]}}